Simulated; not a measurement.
{"property": "nucleation of a metal on a surface: a small cluster, flat against heaped", "metal": "Sn", "atoms": 4, "substrate": "bare cubic TaN(100), distorted", "series": ["Sn clusters on bare cubic TaN(100), distorted, by the number of atoms", "Clusters of 4 atoms on bare cubic TaN(100), distorted, by the metal", "Clusters of 4 Sn atoms, by the substrate"], "slab": "The slab was cut from the bulk crystal, with 3 atomic layers. The lowest is held at the bulk's places. Its cell has 96 atoms. Real cubic TaN has vacancies. This perfect, thin slab distorts, which in r²SCAN+rVV10 lifts one top N in four and lowers the energy by about 0.17 eV for each top Ta. That pattern is this cell's, not a measured one, and another functional or an adsorbate can change it. ", "method": "Plane-wave PAW DFT, with a dipole correction, a 3×3 k-mesh and 0.15 eV of Gaussian smearing, from which the energies are extrapolated to none. PBEsol (cutoff 510 eV) chose the structures. r²SCAN+rVV10 (510 eV) and RPBE (510 eV) relaxed those again wherever they give a value, with no wider search. All are on r²SCAN+rVV10's lattice. In the DFT code each final energy had a search for lower electronic states with collinear spins, which doesn't try every magnetic order. There is no spin–orbit, zero-point or thermal term, and no vibrations were calculated. The free atom is in each method's lowest state, which needn't be the real atom's.", "search": "The learned potentials PET-MAD-S v1.6.0 and PET-OMat-S v1.0.0 (with D3) and a third one relaxed 450 random, grown and altered starts, and any that split or came within 4.3 Å of its periodic image was dropped. PBEsol at 450 eV on a 2×2 k-mesh shifted off Γ began to relax 20 of their low structures, and went on with 8, of which 3 had the full settings. A potential also chose some of the relaxations' steps, but every structure here ends on DFT's own forces (at most 0.06 eV/Å, or 0.08 in the other relaxed methods).", "definitions": "A cluster is heaped if an atom sits on top of others, or stands over 1.2 Å above one and clearly further from the slab, so an upright one counts. Any other is called flat, and can be tilted, puckered or even three-dimensional. Either may be a saddle. One under which a bond of the slab has parted counts apart, as reacted. Reactions, alloying and defects weren't searched for. But for their difference, the energies are of the lower of flat and heaped, and a positive binding is a gain.", "known_errors": "This method missed our own marks against measurements. In r²SCAN+rVV10, dimers' binding on metals had a median error of 47% (0.09 eV; always guessing the measured median gives 34%), too strong in 6 of 14, with the right sign in 10 of 11 changes over 0.1 eV. Lone atoms' binding, nearly all on metals, had a median error of 26% (0.53 eV; always guessing the measured median gives 15%), too strong in 21 of 26, with the right sign in 48 of 62 changes over 0.1 eV. Whether the flat cluster of six is the lower gave the observed wetting in 50 of 59 pairs, and wrongly said 'wets' in 9 and 'does not wet' in 0, while guessing that metals alone are wetted gets 50. No nitride, silica or passivated face was among these. A search of twice the effort from another seed, on 25 random pairs of this sort, ended over 0.1 eV lower for 8 of 129 structures and as much higher for 1 (by at most 1.2 eV, or 11% of that one's binding against free atoms). It found 6 forms that the first hadn't, and missed 3. With a denser mesh (and a metal one layer thicker) or a wider sheet, the binding per atom of 12 clusters of four against free atoms moved by at most 0.09 eV (2%). Heaped less flat moved by at most 0.11 eV (10% of its mean size), but for one case whose new search missed the lowest heap, by 2.0 eV.", "doubts": ["Some of these results are doubtful; see the notes after them."], "energies_eV": {"heaped less flat, for the whole cluster (positive if flat is lower)": {"PBEsol": 0.65, "r²SCAN+rVV10": 0.43, "RPBE": -0.19}, "binding per atom, against lone adatoms": {"PBEsol": 0.04, "r²SCAN+rVV10": -0.07, "RPBE": 0.06}, "binding of the last atom, against a lone adatom": {"PBEsol": 0.06, "r²SCAN+rVV10": -0.02, "RPBE": 0.22}, "binding per atom, against free atoms": {"PBEsol": 3.63, "r²SCAN+rVV10": 3.49, "RPBE": 2.73}, "binding against two clusters, of 2 and 2 atoms": {"PBEsol": -0.03, "r²SCAN+rVV10": -0.14, "RPBE": 0.16}}, "agreement_on_the_sign": {"heaped less flat, for the whole cluster (positive if flat is lower)": "the methods disagree", "binding per atom, against lone adatoms": "the methods disagree"}, "structures_in_PBEsol": {"surface_cell_ang": [[12.41, 0.0], [0.0, 12.41]], "flat": {"shape": "planar", "raised_atoms": 0, "distances_between_neighbours_ang": [3.08, 3.21, 3.21], "each_atom's_nearest_in_the_slab_ang": ["N 2.46", "N 2.27", "N 2.27", "N 2.30"], "heights_over_the_clean_slab's_highest_atom_but_H_ang": [2.17, 1.88, 1.88, 1.99], "largest_move_of_a_slab_atom_but_H_ang": 0.3, "bader_charge_e": 0.3, "atoms'_Hirshfeld_moments_muB": [0.0, 0.0, 0.0, 0.0], "moment_of_the_cell_muB": 0.0, "work_function_eV": 3.74, "binding_within_the_cluster_lifted_off_and_frozen_eV": 6.44, "binding_of_that_frozen_cluster_to_the_slab_eV": 8.08, "distance_to_its_periodic_image_ang": 6.0, "atoms_from_its_middle_ang": ["Sn -0.76 0.00 0.19", "Sn -0.77 3.20 -0.10", "Sn -0.77 -3.20 -0.10", "Sn 2.31 0.00 0.01"], "nearest_slab_atoms_ang": ["N -0.83 -3.10 -2.37", "N -0.83 3.10 -2.37", "N 2.30 0.00 -2.28", "N -0.71 0.00 -2.27", "Ta 0.89 1.70 -2.23", "Ta 0.89 -1.70 -2.23", "Ta 0.89 -4.59 -2.32", "Ta 0.89 4.59 -2.32", "Ta -2.39 -4.75 -2.33", "Ta -2.39 4.75 -2.33", "Ta 3.87 1.57 -2.36", "Ta 3.87 -1.56 -2.36", "Ta -2.43 1.47 -2.31", "Ta -2.43 -1.47 -2.31"]}, "heaped": {"shape": "three-dimensional", "raised_atoms": 1, "distances_between_neighbours_ang": [2.83, 2.83, 2.99, 3.1, 3.15, 3.15], "each_atom's_nearest_in_the_slab_ang": ["Ta 2.85, N 3.20, N 3.26", "N 2.97, Ta 3.02, Ta 3.02, N 3.36", "Ta 2.85, N 3.20, N 3.26", "N 4.99"], "heights_over_the_clean_slab's_highest_atom_but_H_ang": [2.49, 2.37, 2.49, 4.69], "largest_move_of_a_slab_atom_but_H_ang": 0.3, "bader_charge_e": -0.54, "atoms'_Hirshfeld_moments_muB": [0.0, 0.0, 0.0, 0.0], "moment_of_the_cell_muB": 0.0, "work_function_eV": 4.25, "binding_within_the_cluster_lifted_off_and_frozen_eV": 8.71, "binding_of_that_frozen_cluster_to_the_slab_eV": 5.16, "distance_to_its_periodic_image_ang": 9.3, "atoms_from_its_middle_ang": ["Sn -0.90 1.55 -0.52", "Sn 1.84 0.00 -0.64", "Sn -0.90 -1.55 -0.52", "Sn -0.04 0.00 1.69"], "nearest_slab_atoms_ang": ["Ta -1.63 -1.60 -3.28", "Ta -1.63 1.60 -3.28", "N 3.05 0.00 -3.35", "Ta 1.35 1.46 -3.23", "Ta 1.35 -1.46 -3.23", "N -0.05 3.15 -3.16", "N -0.05 -3.15 -3.16", "N -0.21 0.00 -3.30"]}}, "lone_adatom": {"binding_against_the_free_atom_eV": {"PBEsol": 3.59, "r²SCAN+rVV10": 3.55, "RPBE": 2.66}, "in_PBEsol": {"each_atom's_nearest_in_the_slab_ang": ["N 2.23"], "heights_over_the_clean_slab's_highest_atom_but_H_ang": [1.8], "largest_move_of_a_slab_atom_but_H_ang": 0.42, "bader_charge_e": -0.05, "atoms'_Hirshfeld_moments_muB": [0.0], "moment_of_the_cell_muB": 0.0, "work_function_eV": 3.6}}, "free_atom's_unpaired_electrons": {"PBEsol": 2.0, "r²SCAN+rVV10": 2.0, "RPBE": 2.0}, "clean_slab_in_PBEsol": {"work_function_eV": 3.39}, "other_runs": "Those of the lone adatom, the clean slab and the other references are in this pair's record of two atoms, and each smaller cluster's in its own.", "notes_on_the_results": {"doubts": ["The program questioned the state or energy of the free atom in PBEsol (fractionally_occupied_shell).", "The clean slab is magnetic in r²SCAN+rVV10, which may be an artefact, and the energies there include whatever of that magnetism the metal quenches."]}, "run_times": ["relaxations with a learned potential, and not DFT, 5 runs (100 atoms): 1 to 16 s each on one shared H100.", "search for a cluster's structures on the learned potential PET-MAD-S v1.6.0 (100 atoms): 355 s on 8 vCPUs (Intel Xeon).", "search for a cluster's structures on the learned potential PET-OMat-S v1.0.0 (100 atoms): 339 s on 8 vCPUs (Intel Xeon).", "PBEsol points of a first look at a cluster, in the DFT code, 9 runs (100 atoms): 108 to 256 s each on 8 vCPUs (AMD EPYC, AMD EPYC 9755).", "PBEsol points of a first look at a cluster (first steps chosen on PET-MAD-S v1.6.0, corrected to them), in the DFT code, 6 runs (100 atoms): 126 to 668 s each on 8 vCPUs (AMD EPYC, AMD EPYC 9755, Intel Xeon).", "PBEsol points of a first look at a cluster (first steps chosen on PET-OMat-S v1.0.0, corrected to them), in the DFT code, 5 runs (100 atoms): 127 to 435 s each on 8 vCPUs (AMD EPYC, AMD EPYC 9755, Intel Xeon).", "PBEsol points that relax a cluster (first steps chosen on PET-MAD-S v1.6.0, corrected to them), in the DFT code, 4 runs (100 atoms): 430 to 1,060 s each on 8 vCPUs (AMD EPYC, Intel Xeon).", "PBEsol points that relax a cluster (first steps chosen on PET-OMat-S v1.0.0, corrected to them), in the DFT code, 2 runs (100 atoms): 130 to 842 s each on 8 vCPUs (AMD EPYC, Intel Xeon).", "PBEsol points that relax a cluster, in the DFT code, 2 runs (100 atoms): 194 to 973 s each on 8 vCPUs (AMD EPYC, Intel Xeon).", "PBEsol points that relax a cluster, with the search for lower states (first steps chosen on PET-OMat-S v1.0.0, corrected to them), in the DFT code (100 atoms): 1,062 s on 32 vCPUs (Intel Xeon).", "PBEsol points that relax a cluster, with the search for lower states, in the DFT code (100 atoms): 1,298 s on 32 vCPUs (AMD EPYC 9755).", "PBEsol points that relax a cluster, with the search for lower states (first steps chosen on PET-MAD-S v1.6.0, corrected to them), in the DFT code (100 atoms): 1,069 s on 32 vCPUs (Intel Xeon).", "r²SCAN+rVV10 points that relax a cluster, with the search for lower states (first steps chosen on PET-OMat-S v1.0.0, corrected to them), in the DFT code (100 atoms): 5,551 s on 32 vCPUs (AMD EPYC 9755).", "RPBE points that relax a cluster, with the search for lower states (first steps chosen on PET-OMat-S v1.0.0, corrected to them), in the DFT code (100 atoms): 4,324 s on 32 vCPUs (Intel Xeon).", "PBEsol single points of a cluster lifted off its slab, with the search for lower states, in the DFT code, 2 runs (4 atoms): 17 to 29 s each on 8 vCPUs (AMD EPYC).", "r²SCAN+rVV10 points that relax a cluster, with the search for lower states, in the DFT code (100 atoms): 6,776 s on 32 vCPUs (Intel Xeon).", "RPBE points that relax a cluster, with the search for lower states, in the DFT code (100 atoms): 747 s on 32 vCPUs (AMD EPYC)."]}